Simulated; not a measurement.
{"film": "amorphous InGaZnO₄ (cooled at 3 K/ps)", "defect": "one F in place of an O", "series": "F atoms in place of O in amorphous InGaZnO₄ (cooled at 3 K/ps), from site to site", "method": "Plane-wave PAW DFT in our DFT code, at the one k-point (¼, ¼, ¼) and at the film's own fixed lattice. r²SCAN found the structures, with the middle of a smooth cutoff at 330 eV in the searches and then at 540 eV. HSE06, DD-PBE0 and HISS are single points at those structures, at 510 eV. DD-PBE0 has 1/ε∞ = 0.275 of exact exchange, by the film's calculated ε∞, and HISS is a double range-separated hybrid. An even number of electrons was relaxed without spin, and then tested for a lower magnetic state in r²SCAN, but not in the hybrids. \"HSE06, relaxed\" is no single point, but has each structure converged again in HSE06. At each charge DFT relaxed starting structures about the site. Where a first round of those gave a form of the wanted sort, with an even number of electrons, a learned potential proposed more. The lowest form of that sort was taken, which needn't be the lowest in the cell. Where hops were searched, it then settled, step by step, into any lower minimum that it reaches with its charge kept, either over less than 0.2 eV or, if that minimum is no hop away, by a way no higher than its lowest hop. The film wasn't annealed about it. At +1 it's the ion F⁻ at the chosen O's site, or within 2.5 Å of it. At −1, r²SCAN searched for a form that traps two further electrons on metals, of which one lies within 4.2 Å of that site or of the ion. Where there is none, or the level (+1/−1) lies over the conduction edge, it's a shallow donor as far as this search shows, and any such trap is at most metastable. Its starts had the ion at or beside its site, so that form and level are for an ion that has had no time to diffuse away. Parting into a neutral vacancy and a distant ion is often lower, and is estimated apart, where both were calculated. That adds the vacancy's formation energy to that of the added ion that is its cell's lowest in r²SCAN, with no interaction or barrier. Charge 0 wasn't searched, since all three traps of one electron that we tested gave it to the band in a larger cell. A hop moves the defect by over 1.5 Å, or changes which anions are bonded to each other. It keeps its charge all the way, and in r²SCAN has a barrier back of at least 0.15 eV. Ways on which the charge leaves for a band weren't aimed at, and don't count. A move of under 2.5 Å counts only if the ion both loses a metal and gains one. Changing places with an O was hardly searched. A hop may only cross the void that it's in, and leaving that can take several times as much, so the lowest doesn't show how mobile it is. Its hops were aimed at places between the film's atoms. Most leave its own site vacant, though an O may move in. Those by way of a second vacancy, which may be far lower, weren't searched. A hop's barrier is r²SCAN's highest saddle over the start, with no zero-point energy or correction for images. Where it has several, those within 0.1 eV of that one were tested too, and some lower ones, as where its prefactor is large. Its rate adds the waiting time over any of them that lengthens the wait by a quarter or more in some method. An untested one may still be the slowest. A rate is along that one way, and counts no time in any minimum but the start. A hop's end may fall further. A single hop may be undone, so these aren't the activation energies of diffusion. Climbing-image nudged elastic bands (NEBs) ran towards the likeliest neighbouring minima. A saddle was sought at each hump, and any that converged was relaxed down both sides, until saddles, or NEBs with no hump, joined the two ends, or a few rounds had run. The lowest hops found are given, with each sort of end in turn. Rates are from harmonic transition-state theory with quantum modes and no thermal expansion, times Skodje and Truhlar's tunnelling factor for a parabolic barrier. A prefactor is one saddle's rate divided by exp(−barrier/kT), so it includes the zero-point energy, which the barrier leaves out. Every method's rate has r²SCAN's prefactor, in which any other mode within 15 cm⁻¹ of zero counts as 15. The modes are the whole cell's, at the lower cutoff. Structures and charges are r²SCAN's. A way that was still unjoined after a few rounds of NEBs was dropped, unless those put it under every joined hop, in which case more were run. In, Ga and Zn count as bonded to O, F or N within 2.65, 2.35 and 2.5 Å, and to Cl within 0.35 more. Two anions are bonded within 2.1 Å, or 2.3 with Cl. A metal's count of O leaves out an added O₂. Its bond to O is broken or made if it passes that length by 0.15 Å on both sides.", "film's_making": "The film is modelled by 8 cubic, periodic and stoichiometric cells of 168 atoms, with no surface and no hydrogen of their own. A learned potential cooled each from a melt, at 3 K/ps from 1,900 to 700 K, at no pressure. r²SCAN relaxed the cells to zero pressure, though a cube keeps a shear stress of about 1 GPa, and aged them: it put a vacancy (neutral, and +2) or a proton at each O, or a hydride beside each metal atom, relaxed, undid that and relaxed again, and kept any form that was over 0.04 eV lower with no O–O or metal–metal bond. A wider search can still find lower ones. A sputtered or ALD film isn't made so, and its structure may differ.", "known_errors": "At 14 sites of seven such defects in two compositions, r²SCAN's search was repeated with about twice the starts and paths. Two, of F and Cl in an O's place, found lower starts and hadn't ended. Of the others' 14 lowest barriers, eight stayed within 0.05 eV, and six fell, by 3 to 23%, so a lower hop is often missed. Converged again in cells four times as large, in r²SCAN at the lower cutoff, 13 barriers moved by 0.06 eV (root mean square; 4% of their mean), and one of them by about 20%. Another, which moves 26 atoms, didn't converge there. At the same structures, 94 r²SCAN barriers, none of them O₂'s, differed in VASP by 0.05 eV (root mean square; 4% of their mean), and the oxide ion's by 9%. Against the RPA at the same structures, 131 barriers of F, Cl, N₂ and the oxide ion differed by 8% in r²SCAN, 4% in HSE06, 5% in DD-PBE0 and 14% in HISS (root mean squares, over their mean of 1.3 eV). These defects' prefactors weren't tested, and nor was the harmonic approximation.", "lab_check": "We know of no measured barrier or rate that is surely this defect's, so these values are unchecked.", "cell": {"atoms": "In24 Ga24 Zn24 O96", "side_Å": 12.9, "film's_density_g/cm³": 5.88}, "site": "cell 6, site 88 (In2Zn2), an O that was chosen at random, apart from its cell's others", "charges": [{"charge": "+1", "start": {"it_is": "a fluoride ion", "its_anions": [{"atom": "F", "its_metals_(and_how_many_O_each_has)": "In at 2.23 Å (5 O), Zn at 2.24 Å (3 O), In at 2.30 Å (4 O)", "Bader_charge_e": -0.8}]}, "search": "36 relaxations at neighbouring places, 23 NEBs and 27 saddles, some of which may be the same", "hops": [{"hop": "F moves to another place", "its_move_Å": 1.78, "its_metals": {"kept": "In", "lost": "InZn", "gained": "Zn3"}, "from_its_site_at_the_start_and_the_end_Å": [0.5, 1.9], "an_O_ends_within_1_Å_of_where_it_was": false, "saddles_on_the_way": 4, "at_the_highest": "a rearrangement on the way", "film's_change": {"furthest_move": "F by 1.78 Å", "move_over_0.5_Å": "1 F, 6 O, 3 In and 4 Zn", "bonds_broken": "5 In–O, 1 Ga–O and 4 Zn–O", "bonds_made": "4 In–O, 1 Ga–O and 3 Zn–O"}, "saddle": {"its_unstable_mode_moves_most": "O", "its_anions": [{"atom": "F", "its_metals_(and_how_many_O_each_has)": "Zn at 2.13 Å (3 O), Zn at 2.18 Å (4 O), In at 2.18 Å (5 O), In at 2.34 Å (5 O)", "Bader_charge_e": -0.79}], "moving_O's_metals": "Ga at 1.82 Å (4 O), In at 2.25 Å (6 O)", "atoms_within_3.5_Å_of_the_moving_O_xyz": "O 0.00 0.00 0.00; Ga 0.60 1.68 -0.37; In -1.94 -1.05 0.43; Ga -0.09 -1.08 -2.18; In 2.10 -1.90 0.24; O -1.40 -2.10 -1.38; O 0.34 -2.76 0.79; O -0.12 0.60 -2.87; In 1.23 0.67 2.61; O 1.59 2.28 1.14; O 1.47 -1.92 -1.82; O 2.71 -0.25 1.36; O -2.89 0.49 -1.08; O -0.56 2.94 -0.96; O -0.62 1.69 2.65; O 2.18 1.95 -1.42; O -1.59 -1.87 2.45", "imaginary_wavenumber_cm⁻¹": 103}, "end": {"it_is": "a fluoride ion", "its_anions": [{"atom": "F", "its_metals_(and_how_many_O_each_has)": "Zn at 2.10 Å (4 O), Zn at 2.15 Å (4 O), In at 2.24 Å (5 O), Zn at 2.31 Å (4 O)", "Bader_charge_e": -0.81}]}, "end_over_the_start_eV": {"r²SCAN": 0.07, "HSE06": 0.06, "DD-PBE0": 0.04, "HISS": 0.01, "HSE06, relaxed": 0.06}, "barrier_eV": {"r²SCAN": 0.56, "HSE06": 0.57, "DD-PBE0": 0.57, "HISS": 0.58, "HSE06, relaxed": 0.57}, "barrier's_range_across_methods": {"eV": 0.03, "percent_of_their_mean": 5}, "zero-point_change_eV": -0.02, "other_saddles_that_slow_it": [{"over_r²SCAN's_highest_eV": {"r²SCAN": -0.03, "HSE06": -0.04, "DD-PBE0": -0.04, "HISS": -0.04}, "imaginary_wavenumber_cm⁻¹": 98, "zero-point_change_eV": -0.01, "prefactor_THz": {"100 °C": 10.0, "250 °C": 10.0, "400 °C": 10.0}}, {"over_r²SCAN's_highest_eV": {"r²SCAN": -0.08, "HSE06": -0.07, "DD-PBE0": -0.07, "HISS": -0.09}, "imaginary_wavenumber_cm⁻¹": 72, "zero-point_change_eV": -0.02, "prefactor_THz": {"100 °C": 26.0, "250 °C": 26.0, "400 °C": 27.0}}], "rates": {"100 °C": {"prefactor_THz": 37.0, "log10_of_the_rate_per_second": {"r²SCAN": 5.7, "HSE06": 5.5, "DD-PBE0": 5.5, "HISS": 5.4, "HSE06, relaxed": 5.5}, "range_in_decades": 0.3}, "250 °C": {"prefactor_THz": 38.0, "log10_of_the_rate_per_second": {"r²SCAN": 7.7, "HSE06": 7.6, "DD-PBE0": 7.6, "HISS": 7.5, "HSE06, relaxed": 7.6}, "range_in_decades": 0.2}, "400 °C": {"prefactor_THz": 38.0, "log10_of_the_rate_per_second": {"r²SCAN": 8.9, "HSE06": 8.8, "DD-PBE0": 8.8, "HISS": 8.7, "HSE06, relaxed": 8.8}, "range_in_decades": 0.2}}, "notes": ["Its rates count the other saddles given too, while the barrier and the prefactor beside them are those of r²SCAN's highest alone. A height over it is from single points at both saddles, as the search left them, with spin tested only at a narrow gap. Relaxed HSE06 takes HSE06's.", "Much of the cell rearranges on the way, so its barrier and prefactor may depend strongly on the cell's size."]}], "barriers_of_the_other_hops_that_were_found,_in_r²SCAN_at_the_lower_cutoff_eV": [1.32, 2.1, 2.44, 2.57, 2.79], "notes": ["While its hops were searched, it settled 0.13 eV under the first search's lowest form, in r²SCAN, and they start from there.", "r²SCAN's search also met a minimum 0.15 eV under the start, with the defect 2.7 Å away and 8 of the atoms moved by over 0.5 Å."]}], "note_on_the_runs": "A run of rough relaxations has up to four, with the time of all and the steps of the longest.", "run_times": ["rough r²SCAN relaxations of a search, in our DFT code, 10 runs (168 atoms): 465 to 2,019 s each on 4 vCPUs (AMD EPYC, Intel Xeon).", "rough r²SCAN bands, with their saddles and descents, in our DFT code, 23 runs (168 atoms): 301 to 7,764 s each on 4 vCPUs (AMD EPYC, Intel Xeon).", "r²SCAN saddle search and single point, in our DFT code (168 atoms): 581 s on 8 vCPUs (Intel Xeon).", "single points in HSE06, DD-PBE0, HISS, with the search for lower states, in our DFT code, 2 runs (168 atoms): 39 to 73 s each on one H100.", "HSE06 saddle search and single point, in our DFT code (168 atoms): 32 s on one H100.", "r²SCAN relaxation and single point, in our DFT code (168 atoms): 352 s on 8 vCPUs (Intel Xeon).", "HSE06 relaxation and single point, in our DFT code (168 atoms): 30 s on one H100.", "the whole cell's rough r²SCAN force constants, by finite differences, in our DFT code, 4 runs (168 atoms): 204 to 237 s each on one H100.", "single points in r²SCAN, HSE06, DD-PBE0, HISS, with the search for lower states, in our DFT code, 3 runs (168 atoms): 48 to 58 s each on one H100."]}